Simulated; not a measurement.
{"material": "amorphous Si₆₁Al₃₉ oxynitride with 23% N", "family": "silicate, aluminate and oxynitride glasses", "design": {"Al": 39, "Mg": 0, "Sr": 0, "La": 0, "Y": 0, "Sc": 0, "Ta": 0, "Ti": 0, "nitrogen": 23}, "nominal_atomic_percent": {"Si": 23.29, "Al": 14.89, "O": 47.6, "N": 14.22}, "method": "One small cell of this glass, which a learned potential quenched from the melt. r²SCAN in the DFT code relaxed the atoms without spin, in a cell whose volume the potential had set, and HSE06 was run on the result. A gap lies between a cell's highest filled and lowest empty levels at Γ, so tail and defect states count. The formation energy is from the elements' crystals and O₂ and N₂ molecules, with no correction. The quench is many orders of magnitude faster than any real melt's, and the glass has no hydrogen or pores, so a deposited film may be denser or lighter. This composition may crystallise, unmix or lose nitrogen when it is really melted.", "check_against_measurements": "None of these values has been checked against measurements.", "atoms_in_the_cell": {"Al": 11, "N": 11, "O": 38, "Si": 19}, "shows_crystalline_order": false, "formation_energy_ev_per_atom": -2.495, "r2scan_gap_ev": 3.805, "hse06_gap_ev": 4.76, "relaxation": {"converged": true, "steps": 5, "energy_change_ev": -0.078, "largest_force_left_ev_per_angstrom": 0.046}, "structure_from_the_learned_potential": {"cubic_cell_side_angstrom": 10.011, "positions_angstrom": {"Al": [[7.549, 8.113, 9.193], [9.502, 5.786, 0.513], [2.315, 9.079, 2.539], [3.725, 8.694, 5.084], [4.819, 4.83, 6.322], [7.595, 0.095, 1.168], [0.645, 0.923, 0.957], [8.718, 0.702, 8.11], [4.122, 1.598, 3.634], [4.181, 0.686, 7.487], [2.483, 5.687, 8.764]], "N": [[1.9, 2.206, 0.411], [3.267, 4.627, 0.071], [0.805, 3.341, 5.634], [6.951, 3.295, 2.515], [2.745, 1.883, 7.401], [6.009, 5.06, 4.807], [4.12, 2.701, 2.085], [1.08, 6.094, 4.628], [3.211, 4.175, 5.736], [5.823, 3.476, 9.833], [8.091, 2.451, 8.034]], "O": [[8.854, 5.033, 7.18], [4.413, 5.363, 8.022], [3.722, 9.695, 3.513], [9.568, 3.287, 3.138], [1.885, 9.345, 0.804], [0.483, 0.801, 8.826], [6.305, 3.851, 7.173], [8.241, 9.678, 2.731], [2.109, 8.532, 5.672], [1.498, 5.533, 7.196], [2.007, 4.555, 2.399], [6.713, 7.836, 5.238], [5.535, 2.28, 4.521], [2.359, 7.36, 2.712], [8.736, 6.8, 9.157], [8.758, 4.268, 0.754], [2.816, 1.625, 4.762], [0.067, 6.37, 2.013], [7.786, 9.841, 6.8], [0.706, 5.619, 9.268], [9.434, 1.134, 4.698], [4.328, 7.045, 5.114], [9.82, 8.514, 4.476], [8.246, 9.729, 9.504], [6.841, 8.317, 0.823], [5.59, 6.124, 0.347], [0.82, 0.168, 2.699], [4.898, 9.52, 6.288], [2.664, 7.426, 8.953], [5.601, 1.342, 8.129], [8.065, 3.332, 5.252], [9.969, 7.412, 6.863], [3.2, 0.032, 8.879], [6.373, 7.992, 7.93], [4.248, 8.38, 0.856], [8.966, 1.64, 1.2], [6.195, 1.12, 1.146], [5.707, 7.089, 2.84]], "Si": [[9.596, 2.736, 4.645], [6.482, 3.544, 4.162], [5.704, 2.642, 1.39], [6.415, 2.654, 8.458], [8.556, 3.138, 1.85], [3.016, 8.681, 9.828], [2.778, 3.518, 1.265], [5.539, 7.451, 1.28], [5.773, 6.72, 4.434], [4.844, 4.887, 9.584], [7.985, 3.719, 6.922], [6.539, 8.822, 6.55], [0.775, 7.647, 5.444], [9.503, 9.861, 3.676], [9.868, 6.133, 7.884], [1.664, 4.893, 5.679], [1.402, 6.049, 2.879], [2.426, 2.649, 5.917], [2.011, 1.459, 8.86]]}}, "structure_relaxed_by_dft": {"cubic_cell_side_angstrom": 10.011, "positions_angstrom": {"Al": [[7.531, 8.093, 9.203], [9.493, 5.781, 0.527], [2.324, 9.057, 2.535], [3.715, 8.685, 5.082], [4.828, 4.84, 6.317], [7.6, 0.098, 1.174], [0.651, 0.925, 0.967], [8.726, 0.693, 8.12], [4.116, 1.607, 3.63], [4.17, 0.67, 7.489], [2.477, 5.695, 8.764]], "N": [[1.884, 2.224, 0.422], [3.266, 4.627, 0.052], [0.83, 3.333, 5.619], [6.962, 3.273, 2.499], [2.74, 1.882, 7.406], [6.003, 5.07, 4.783], [4.132, 2.699, 2.068], [1.083, 6.092, 4.635], [3.213, 4.176, 5.757], [5.82, 3.487, 9.82], [8.081, 2.428, 8.032]], "O": [[8.851, 5.015, 7.2], [4.441, 5.389, 8.01], [3.722, 9.688, 3.514], [9.581, 3.3, 3.134], [1.866, 9.323, 0.803], [0.49, 0.798, 8.826], [6.311, 3.853, 7.164], [8.231, 9.667, 2.744], [2.1, 8.527, 5.68], [1.477, 5.532, 7.194], [2.006, 4.551, 2.39], [6.722, 7.859, 5.225], [5.515, 2.317, 4.527], [2.353, 7.345, 2.73], [8.709, 6.773, 9.164], [8.784, 4.241, 0.739], [2.813, 1.626, 4.756], [0.062, 6.366, 2.022], [7.794, 9.844, 6.802], [0.708, 5.641, 9.285], [9.449, 1.138, 4.684], [4.331, 7.038, 5.115], [9.809, 8.514, 4.496], [8.251, 9.705, 9.51], [6.829, 8.317, 0.827], [5.572, 6.138, 0.354], [0.828, 0.161, 2.706], [4.897, 9.517, 6.281], [2.701, 7.433, 8.951], [5.584, 1.357, 8.118], [8.071, 3.318, 5.248], [9.95, 7.421, 6.884], [3.217, 0.044, 8.908], [6.378, 8.002, 7.919], [4.233, 8.397, 0.889], [8.972, 1.626, 1.213], [6.205, 1.125, 1.091], [5.692, 7.104, 2.841]], "Si": [[9.607, 2.741, 4.64], [6.475, 3.556, 4.131], [5.707, 2.637, 1.367], [6.41, 2.659, 8.444], [8.573, 3.133, 1.85], [3.021, 8.688, 9.834], [2.79, 3.531, 1.265], [5.522, 7.462, 1.284], [5.772, 6.735, 4.43], [4.843, 4.903, 9.568], [7.991, 3.699, 6.919], [6.55, 8.833, 6.545], [0.767, 7.638, 5.456], [9.503, 9.857, 3.675], [9.865, 6.125, 7.899], [1.669, 4.894, 5.68], [1.392, 6.037, 2.885], [2.441, 2.647, 5.917], [2.009, 1.471, 8.873]]}}, "run_times": ["a learned potential's quench at 7 K/ps in LAMMPS, 4 melts to a run, 4 runs (398 to 401 atoms): 4,077 to 4,146 s each on 4 vCPUs (AMD EPYC).", "a learned potential's quench of 6 small cells in LAMMPS (81 atoms): 240 s on 4 vCPUs (AMD EPYC).", "r²SCAN relaxation, 6 runs (79 to 81 atoms): 19 to 56 s each on 16 vCPUs (AMD EPYC, Intel Xeon).", "r²SCAN single point, 6 runs (79 to 81 atoms): 8 to 24 s each on 16 vCPUs (AMD EPYC, Intel Xeon).", "HSE06 single point, 6 runs (79 to 81 atoms): 10 to 20 s each on 16 vCPUs (AMD EPYC, Intel Xeon)."]}